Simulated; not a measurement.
{"formula": "Ba2TmO3F", "space_group": "P4/nmm", "property": "refractive index and optical absorption", "method": {"name": "r²SCAN by independent particles, moved to HSE06's gap, without excitons, local fields, phonons or spin–orbit coupling", "program": "our DFT code", "known_error": "We have no test with 4f electrons held in the core, and in our tests on 54 other crystals with direct gaps over 1.2 eV, it missed the refractive index measured below the gap by 3% on average."}, "notes": ["The 4f electrons of Tm are held in the core, so every transition from or to them is missing, and the real crystal can absorb light below these onsets.", "The remaining notes are on the crystal's structure and ground state.", "Tm is calculated as trivalent, with its 4f electrons held in the core, so their moment and levels are left out. Its PAW file is pslibrary's, regenerated with an added f projector that was set by agreement with VASP.", "Tm's empty 4f level may really lie below the conduction band, and narrow the gap.", "The gap in r²SCAN is usually too narrow, unless a real 4f level lies inside it."], "structure": {"origin_choice": 2, "cell": {"a": 4.306, "c": 13.624}, "sites": [["Ba", "2c", 0.25, 0.25, 0.1022], ["Ba", "2c", 0.25, 0.25, 0.38], ["Tm", "2c", 0.25, 0.25, 0.7602], ["O", "2c", 0.25, 0.25, 0.9164], ["O", "4f", 0.75, 0.25, 0.2626], ["F", "2c", 0.25, 0.25, 0.5773]], "relaxed_in": "r²SCAN", "starting_structure": "a guess, made by putting other elements into another crystal's structure, and relaxing or resizing it with learned potentials"}, "values": {"refractive_index_at_long_wavelengths": 1.83, "electronic_permittivity": 3.36, "refractive_index_at_589_nm": 1.86, "refractive_index_at_589_nm_by_polarisation": {"across c": 1.85, "along c": 1.87}, "birefringence_at_long_wavelengths": 0.02, "birefringence_at_589_nm": 0.02, "abbe_number": 43, "onset_of_direct_absorption_at_1_per_μm_eV": 5.52, "onset_above_band_gap_eV": 0.53, "onset_of_direct_absorption_at_10_per_μm_eV": 6.37, "direct_absorption_at_589_nm_per_μm": 0, "efficiency_of_an_ideal_solar_cell_0.5_μm_thick_by_direct_absorption_percent": 0.0}, "ground_state": {"method": "r²SCAN", "program": "our DFT code", "energy_above_hull_meV_per_atom": 0, "magnetic_order_without_4f_moments": "none"}, "notes_on_the_results": {"notes": ["Every transition is moved up by 1.06 eV, which makes the least direct gap 4.99 eV, as in HSE06. That is also its band gap, to within 0.02 eV.", "The transition across r²SCAN's least direct gap, at Γ, is weak: its Kane energy 2|p|²/m is 0.03 eV, as a mean over polarisations (0.04 across c and 0.00 along c). That is summed over the 4 transitions within about 0.03 eV of the lowest. The first transition at that point whose mean Kane energy is 1 eV or more lies 1.00 eV higher.", "Direct absorption that is under 1 per μm, but can still matter in a thick piece, begins at the least direct gap of 4.99 eV.", "Some polarisation reaches 1 per μm at 5.50 eV, and at 5.99 eV all of them do, a spread of 0.49 eV. By axis, it is first reached at 5.50 eV across c and 5.99 eV along c.", "Up to 12 eV, the mean ε₂, smoothed by 0.1 eV, has peaks of 4.3 at 8.3 eV, 4.3 at 8.9 eV and 4.0 at 10.2 eV.", "The onsets share the error of HSE06's gap. In our tests on crystals other than halides to which it gave 4 to 6 eV, HSE06 missed 14 measured band gaps by 0.4 eV on average, nearly always too narrow, and 28 edges of absorption by as much, either way."]}, "run_times": {"this_property": ["Our DFT code, HSE06 single point with band energies (14 atoms, 18 k-points, bands at 5 k-points): 62 s on 16 vCPUs (Intel Xeon).", "Our DFT code, r²SCAN single point with independent-particle optics (14 atoms, 64 k-points, 16-point k-mesh for the optics, 137 bands, k·p interpolation between the k-points): 57 s on 4 vCPUs (Intel Xeon).", "Our DFT code, r²SCAN single point with independent-particle optics (14 atoms, 64 k-points, 1 k-point for the optics, 58 empty bands): 28 s on 4 vCPUs (Intel Xeon).", "Together these used 22 vCPU-minutes."]}}